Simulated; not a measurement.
{"formula": "ScGaS3", "space_group": "Pnma", "property": "Bader charges", "method": {"name": "r²SCAN, with Bader's analysis of the density", "program": "our DFT code", "known_error": "In our tests on over 100 crystals, our DFT code's and VASP's mean charges of an element differed by 0.01 e in the median, and by about 0.3 e at most, in perchlorates, where our DFT code's match a calculation with all the electrons."}, "notes": ["Sites are numbered by element in the order of the structure's list, and are given only where an element's atoms differ by 0.05 e or more.", "A Bader charge is not an oxidation state: in a salt it's usually smaller, and in an alloy it also counts how the atoms share the space.", "Our own script averages the atoms' charges, and gives any maximum of the density on a bond between two like atoms of a non-metal or metalloid to those atoms.", "The remaining notes are on the crystal's structure and ground state.", "The gap in r²SCAN is typically 20 to 30% too narrow, by our tests."], "values": {"mean_charges_e": {"Sc": 1.88, "Ga": 1.3, "S": -1.06}, "charges_of_unlike_sites_e": {"S1": -1.18, "S2": -0.95, "S3": -1.06}, "mean_basin_volumes_Å3": {"Sc": 10.1, "Ga": 12.6, "S": 30.2}}, "structure": {"cell": {"a": 10.079, "b": 3.709, "c": 12.347}, "sites": [["Sc", "4c", 0.103, 0.25, 0.1149], ["Ga", "4c", 0.2689, 0.25, 0.7997], ["S", "4c", 0.0817, 0.25, 0.9017], ["S", "4c", 0.0995, 0.25, 0.3269], ["S", "4c", 0.2278, 0.25, 0.6181]], "relaxed_in": "r²SCAN", "starting_structure": "a guess, made by putting other elements into another crystal's structure, and relaxing or resizing it with learned potentials"}, "ground_state": {"method": "r²SCAN", "program": "our DFT code", "energy_above_hull_meV_per_atom": 3, "magnetic_order": "none"}, "run_times": {"this_property": ["Our DFT code, r²SCAN single point with Bader charges (20 atoms, 80 k-points): 39 s on 4 vCPUs (AMD EPYC)."]}}